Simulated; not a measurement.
{"title": "Diffusion of Cl through WSi₂, as an interstitial", "series": ["Cl in silicides, between the sites", "Light impurities in WSi₂, between the sites"], "method": "Plane-wave PAW DFT in VASP 6.6.1, in a neutral periodic cell of the ideal crystal, of fixed size, with no spin–orbit coupling. The supercells have no spin, though PBEsol tested the guest's main structures for a moment. The learned potentials PET-OMat-S 1.0 and PET-MAD-S 1.6 proposed structures and shaped the optimiser's steps, and give none of the values. r²SCAN relaxed them with quicker settings: a coarse 2×2×2 k-mesh, a smearing of 0.2 eV, a cutoff of 400 eV, and softer PAW datasets, some with fewer semicore shells. Those also gave the guest's force constants, by central differences with the host held still. Its final energies are single points at 500 eV, with the recommended or harder datasets, on a 4×4×4 mesh in the coarse mesh's density (Harris's energy), extrapolated from a smearing of 0.1 eV to none. For those each structure was given any symmetry that it had within 0.1 Å, and stretched to those datasets' lattice, which was relaxed at 800 eV. r²SCAN+rVV10, PBEsol and RPBE gave single points at those structures on the coarse mesh, stretched to each one's own lattice (for r²SCAN+rVV10 only to first order, by the pressure), and take r²SCAN's correction for the mesh and its force constants. Each relaxed its own gases and elements.", "search": "Between them the potentials found 20 forms and tried 132 paths. r²SCAN's runs on those that could matter numbered 36 for single points, 1 for relaxations and 11 for searches for saddles. Each new saddle that converged was followed down to its ends. Twenty random cases were searched again, harder and from another seed but with the same potentials. They gave no path that was over 0.02 eV (1%) lower. The guest may push out a host atom that stays near, but the crystal has no other defect. In a real film, grain boundaries are often much faster than the lattice.", "definitions": "A migration barrier is the highest saddle of the lowest path found on which the guest can travel without end in those directions, over its lowest form. Directions are on the conventional cell's three axes. The diffusivity is a lone interstitial's, from harmonic transition-state theory for each hop found, summed over the crystal's network of them. It counts only the guest's own vibrations, and leaves out the host's, tunnelling, recrossing, expansion, melting and changes of phase. The theory fails where a barrier is under a few kT, and an error of 0.1 eV is 0.75 decades at 400 °C. The activation energy and D₀ are those of the tangent to ln D against 1/kT. The permeability is the interstitials' steady flux times a film's thickness, with 1 bar of each named gas on one side and no guest on the other. It assumes a dilute solution, surfaces in equilibrium with the gases, and that no compound of the guest forms, so under a reactive gas it's only a coefficient, to be scaled down to the guest's real activity. A relaxation volume is the defect's swelling of the crystal at a fixed shape: the rise in the cell's pressure times its volume, over the bulk modulus for an even scaling of the perfect crystal. A free crystal's can differ much where the crystal is anisotropic or its atoms shift under pressure, and a small one even in sign. The strain energy is roughly what the even swelling would release, and hasn't been taken off.", "known_errors": "We found no sound measurement for this sort of guest and host, so these values are unchecked. In tests, a still finer mesh moved barriers by up to 0.04 eV (3%) in eight cases, harder datasets at 600 eV by up to 0.01 eV (1%) in six, and a self-consistent density by as much in five. The fine mesh's own correction can be 0.2 eV (about 10%), so the path that the coarse one chose may not be quite the lowest. The cell's size wasn't tested. Relaxation volumes come from the coarse mesh, and were up to 12% off for five interstitials, and probably about 20% for copper's vacancy, though one doubtful test gave 50%. A hop that seemed to lie well under the highest had only one single point, which can miss its top.", "doubts": ["Some of these results are doubtful; see the notes after them."], "host": {"name": "WSi₂", "structure": "tetragonal MoSi₂ type", "space_group": "I4/mmm (139)", "r²SCAN lattice constants, Å": [3.213, 3.213, 7.805], "r²SCAN bulk modulus, under a uniform stretch with no relaxation, GPa": 238, "supercell": "192 sites, about 15 Å or more from their images", "formation energy, eV per atom": {"r²SCAN": -0.3, "r²SCAN+rVV10": -0.33, "PBEsol": -0.45, "RPBE": -0.31}, "r²SCAN mean Bader charges, e": {"W": 0.08, "Si": -0.04}}, "traps": "In r²SCAN, the Si vacancy binds this guest by 6.66 eV. In r²SCAN, the W vacancy binds this guest by 6.07 eV. With vacancies in equilibrium, r²SCAN has at most about 10^-36 of the guests as interstitials at 400 °C. So a measured diffusivity would be that much lower, unless the guest moves faster with vacancies, which wasn't calculated. Such traps lower the effective diffusivity, but not the steady permeation by interstitials.", "values": {"migration barrier within the (0 0 1) plane, eV": {"static": {"r²SCAN": 1.55, "r²SCAN+rVV10": 1.57, "PBEsol": 1.74, "RPBE": 1.61}, "with zero-point energies": {"r²SCAN": 1.53, "r²SCAN+rVV10": 1.55, "PBEsol": 1.72, "RPBE": 1.59}}, "migration barrier in all three dimensions, eV": {"static": {"r²SCAN": 1.93, "r²SCAN+rVV10": 1.96, "PBEsol": 2.02, "RPBE": 1.82}, "with zero-point energies": {"r²SCAN": 1.9, "r²SCAN+rVV10": 1.93, "PBEsol": 1.99, "RPBE": 1.8}}, "agreement": "r²SCAN, r²SCAN+rVV10, PBEsol and RPBE put the lowest static barrier from 1.55 to 1.74 eV, a spread of 12% of r²SCAN's value.", "diffusivity in the fastest direction": {"direction, in r²SCAN at 400 °C": "within the (0 0 1) plane", "log₁₀ D, with D in m²/s": {"100 °C": {"r²SCAN": -27.2, "r²SCAN+rVV10": -27.5, "PBEsol": -29.9, "RPBE": -28.1}, "400 °C": {"r²SCAN": -17.9, "r²SCAN+rVV10": -18.1, "PBEsol": -19.4, "RPBE": -18.4}, "800 °C": {"r²SCAN": -13.6, "r²SCAN+rVV10": -13.7, "PBEsol": -14.5, "RPBE": -13.9}}, "activation energy at 400 °C, eV": {"r²SCAN": 1.55, "r²SCAN+rVV10": 1.57, "PBEsol": 1.74, "RPBE": 1.61}, "log₁₀ D₀ at 400 °C, with D₀ in m²/s": {"r²SCAN": -6.4, "r²SCAN+rVV10": -6.4, "PBEsol": -6.4, "RPBE": -6.3}}, "diffusivity in the slowest direction": {"direction, in r²SCAN at 400 °C": "along [0 0 1]", "log₁₀ D, with D in m²/s": {"100 °C": {"r²SCAN": -31.4, "r²SCAN+rVV10": -31.8, "PBEsol": -32.5, "RPBE": -30.0}, "400 °C": {"r²SCAN": -19.8, "r²SCAN+rVV10": -20.0, "PBEsol": -20.4, "RPBE": -19.0}, "800 °C": {"r²SCAN": -14.4, "r²SCAN+rVV10": -14.5, "PBEsol": -14.7, "RPBE": -13.9}}, "activation energy at 400 °C, eV": {"r²SCAN": 1.94, "r²SCAN+rVV10": 1.96, "PBEsol": 2.01, "RPBE": 1.83}, "log₁₀ D₀ at 400 °C, with D₀ in m²/s": {"r²SCAN": -5.3, "r²SCAN+rVV10": -5.3, "PBEsol": -5.3, "RPBE": -5.3}}, "log₁₀ of the permeability in the fastest direction, in atoms m⁻¹ s⁻¹": {"under Cl₂": {"100 °C": {"r²SCAN": -123.8, "r²SCAN+rVV10": -122.4, "PBEsol": -116.0, "RPBE": -120.3}, "400 °C": {"r²SCAN": -60.8, "r²SCAN+rVV10": -60.0, "PBEsol": -56.4, "RPBE": -58.8}, "800 °C": {"r²SCAN": -31.5, "r²SCAN+rVV10": -31.0, "PBEsol": -28.8, "RPBE": -30.2}}, "under HCl and H₂": {"100 °C": {"r²SCAN": -137.1, "r²SCAN+rVV10": -135.6, "PBEsol": -128.7, "RPBE": -132.7}, "400 °C": {"r²SCAN": -68.3, "r²SCAN+rVV10": -67.5, "PBEsol": -63.7, "RPBE": -65.9}, "800 °C": {"r²SCAN": -36.4, "r²SCAN+rVV10": -35.9, "PBEsol": -33.5, "RPBE": -34.8}}}}, "the lowest form, in r²SCAN": {"form": "The guest lies 1.66 Å from the nearest site, which is one of Si.", "guest's nearest atoms' distances, Å": {"W": [2.19, 2.19], "Si": [2.2, 2.2, 2.57, 2.57, 2.71, 2.71]}, "guest's Bader charge, e": -1.19, "guest's Bader volume, Å³": 13.6, "quanta of the guest's vibrations, meV": [31, 49, 66], "relaxation volume, Å³": 25.2, "strain energy of the fixed cell, eV": 0.18, "atoms around the guest (x y z from it, Å)": "W 0.00 -1.93 -1.04; W 0.00 1.93 -1.04; Si 2.10 0.00 0.64; Si -2.10 0.00 0.64; Si 0.00 1.77 1.87; Si 0.00 -1.77 1.87; Si 1.57 0.00 -2.21; Si -1.57 0.00 -2.21; W 1.62 0.00 3.05; W -1.62 0.00 3.05"}, "the highest saddle for travel within the (0 0 1) plane, in r²SCAN": {"on a hop in which": "the guest moves 1.18 Å", "form": "The guest lies 1.44 Å from the nearest site, which is one of Si. Sites with no atom of their own within 0.7 Å: Si (1.4 Å from the guest), Si (1.4 Å from the guest). An atom of Si (2.1 Å from the guest) lies off the sites, or shares one. An atom of Si (2.1 Å from the guest) lies off the sites, or shares one.", "guest's nearest atoms' distances, Å": {"Si": [2.1, 2.1], "W": [2.16, 2.51, 2.51]}, "guest's Bader charge, e": -1.12, "guest's Bader volume, Å³": 14.0, "quanta of the guest's vibrations across the path, meV": [42, 69], "relaxation volume, Å³": 26.6, "strain energy of the fixed cell, eV": 0.2, "atoms around the guest (x y z from it, Å)": "Si -1.22 -0.58 -1.61; Si -0.58 -1.22 1.61; W 1.52 1.52 0.00; W 1.18 -2.21 0.03; W -2.21 1.18 -0.03; Si -0.42 2.75 1.28; Si 2.75 -0.42 -1.28; Si -0.40 2.77 -1.28; Si 2.77 -0.40 1.28; W -2.19 -2.19 0.00; Si 1.21 1.21 -2.59; Si 1.21 1.21 2.59; Si 1.14 -2.04 -2.59; Si -2.04 1.14 2.59"}, "the highest saddle for travel in all three dimensions, in r²SCAN": {"on a hop in which": "the guest moves 1.75 Å and an atom of Si moves 1.5 Å", "form": "The guest lies 1.5 Å from the nearest site, which is one of Si. Site with no atom of its own within 0.7 Å: Si (1.5 Å from the guest). An atom of Si (2.1 Å from the guest) lies off the sites, or shares one.", "guest's nearest atoms' distances, Å": {"Si": [2.08, 2.18, 2.18, 2.61], "W": [2.22]}, "guest's Bader charge, e": -1.26, "guest's Bader volume, Å³": 14.5, "quanta of the guest's vibrations across the path, meV": [31, 56], "relaxation volume, Å³": 27.0, "strain energy of the fixed cell, eV": 0.21, "atoms around the guest (x y z from it, Å)": "Si 0.00 -1.87 0.91; Si 2.05 0.74 -0.08; Si -2.05 0.74 -0.08; W 0.00 -1.40 -1.72; Si 0.00 2.34 1.16; W 0.00 2.30 -1.54; W 1.71 0.69 2.45; W -1.71 0.69 2.45; Si 1.53 0.54 -2.78; Si -1.53 0.54 -2.78; Si 1.75 -2.73 -0.32; Si -1.75 -2.73 -0.32"}, "path": {"about": "These hops can be repeated without end, with any steps between forms that differ by under 0.35 Å, which are taken to have no barrier and aren't listed. Energies here are r²SCAN's with the quicker settings, which can be 0.1 eV or more off, over form A, which is the lowest. A form with no energy wasn't fully relaxed in DFT, and its shape may be a learned potential's.", "forms": {"A": {"energy, eV": 0.0, "form": "The guest lies 1.66 Å from the nearest site, which is one of Si.", "guest's nearest atoms' distances, Å": {"W": [2.19, 2.19], "Si": [2.2, 2.2, 2.57, 2.57, 2.71, 2.71]}}, "B": {"energy, eV": null, "form": "The guest lies 1.54 Å from the nearest site, which is one of Si.", "guest's nearest atoms' distances, Å": {"Si": [2.11, 2.11, 2.74], "W": [2.18, 2.19]}}}, "hops": [{"from": "A", "to": "B", "top, eV": null, "note": "No saddle was shown to join these forms. The path is a learned potential's or a straight one, which DFT checked only by single points."}, {"from": "B", "to": "B", "in which": "the guest moves 1.18 Å", "top, eV": 1.47}, {"from": "B", "to": "A", "top, eV": null, "note": "No saddle was shown to join these forms. The path is a learned potential's or a straight one, which DFT checked only by single points."}]}, "notes_on_the_results": {"doubts": ["Vacancies' energies converge slowly with the cell's size in MoSi₂ and WSi₂. "]}, "run_times": ["a perfect crystal, relaxed in r²SCAN in VASP, 4 runs (1 to 3 atoms): 74 to 657 s each on 32 vCPUs (AMD EPYC, Intel Xeon).", "a perfect crystal, relaxed in PBEsol in VASP, 3 runs (1 to 3 atoms): 35 to 256 s each on 32 vCPUs (AMD EPYC).", "a perfect crystal, relaxed in RPBE in VASP, 3 runs (1 to 3 atoms): 33 to 394 s each on 32 vCPUs (AMD EPYC, Intel Xeon).", "a perfect crystal, relaxed in r²SCAN+rVV10 in VASP, 3 runs (1 to 3 atoms): 73 to 430 s each on 32 vCPUs (AMD EPYC).", "a reference gas, relaxed in r²SCAN in VASP, with its vibrations, 3 runs (2 atoms): 197 to 272 s each on 16 vCPUs (AMD EPYC).", "a reference gas, relaxed in PBEsol in VASP, with its vibrations, 3 runs (2 atoms): 118 to 195 s each on 16 vCPUs (AMD EPYC).", "a reference gas, relaxed in RPBE in VASP, with its vibrations, 3 runs (2 atoms): 90 to 118 s each on 16 vCPUs (AMD EPYC).", "a reference gas, relaxed in r²SCAN+rVV10 in VASP, with its vibrations, 3 runs (2 atoms): 550 to 918 s each on 16 vCPUs (AMD EPYC).", "single points in r²SCAN and r²SCAN+rVV10 in VASP, with Bader charges by critic2, and r²SCAN's levels on the fine mesh, 8 runs (192 to 193 atoms): 5,882 to 10,853 s each on 32 vCPUs (AMD EPYC, Intel Xeon).", "a PBEsol single point in VASP, on the coarse mesh, 8 runs (192 to 193 atoms): 1,401 to 4,502 s each on 16 vCPUs (AMD EPYC, Intel Xeon).", "a RPBE single point in VASP, on the coarse mesh, 8 runs (192 to 193 atoms): 1,526 to 2,993 s each on 16 vCPUs (AMD EPYC, Intel Xeon).", "a search for forms and paths with the learned potential PET-OMat-S 1.0, which only proposes structures (193 atoms): 1,065 s on 8 vCPUs (AMD EPYC).", "a search for forms and paths with the learned potential PET-MAD-S 1.6, which only proposes structures (193 atoms): 6,969 s on 8 vCPUs (Intel Xeon).", "the choice of the next runs, with any further paths from the learned potential PET-OMat-S 1.0, 11 runs: 2 to 233 s each on 4 vCPUs (AMD EPYC, Intel Xeon).", "a r²SCAN single point in VASP, to screen a proposed structure, 36 runs (193 atoms): 1,103 to 2,860 s each on 16 vCPUs (AMD EPYC, Intel Xeon).", "a r²SCAN relaxation in VASP, with the guest's force constants (193 atoms): 16,453 s on 32 vCPUs (Intel Xeon).", "a r²SCAN search for a saddle in VASP, with the guest's force constants and a descent to its ends, 10 runs (193 atoms): 3,170 to 29,454 s each on 32 vCPUs (AMD EPYC, Intel Xeon).", "a r²SCAN search for a saddle in VASP, from an elastic band, with the guest's force constants and a descent to its ends (193 atoms): 21,060 s on 32 vCPUs (AMD EPYC).", "PBEsol single points in VASP, with and without spin, 2 runs (193 atoms): 4,147 to 4,515 s each on 16 vCPUs (Intel Xeon)."]}